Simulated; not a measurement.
{"series": "Ordered monolayers: R–C≡CH → RCC* + ½ H₂; bare Ta(110); 5.21 molecules per nm²", "what_changes": "the tail", "about": "These values are gathered from the members' own records, and the series may have further members that aren't given here. A pair of members is compared in the methods that have both. The methods disagree on it if two put it in opposite orders, each by more than any stated margin, and it's otherwise too close to tell if one is within that margin. Signs are counted likewise. A percentage is null where the mean size is within the margin. Agreement between methods doesn't show that they're right.", "quantities": [{"quantity": "the energy of the equation, per molecule, in eV", "methods_and_checks": ["Plane-wave PAW DFT in VASP 6.6.1, at 0 K with no vibrations. rev-vdW-DF2 relaxed the structures, and r²SCAN+rVV10, optB88-vdW and BEEF-vdW are single points on those. These calculations missed our marks against measured monolayers, as their changes of work function are off by 69 to 87%, mostly too negative, and their energies are unchecked. A second, harder search of 55 random layers found a packing over 0.1 eV lower for 3 of them, by up to 0.3 eV (16%). It moved their changes of work function, which depend strongly on the packing, by about 0.14 eV (12%) on average, and by up to 1.6 eV."], "members": [{"member": "R = butyl", "rev-vdW-DF2": -4.02, "r²SCAN+rVV10": -4.42, "optB88-vdW": -4.0, "BEEF-vdW": -3.55}, {"member": "R = phenyl", "rev-vdW-DF2": -3.81, "r²SCAN+rVV10": -4.26, "optB88-vdW": -3.78, "BEEF-vdW": -3.17}, {"member": "R = octyl", "rev-vdW-DF2": -4.34, "r²SCAN+rVV10": -4.72, "optB88-vdW": -4.45, "BEEF-vdW": -3.91}, {"member": "R = dodecyl", "rev-vdW-DF2": -4.75, "r²SCAN+rVV10": -5.16, "optB88-vdW": -5.0, "BEEF-vdW": -4.19}, {"member": "R = octadecyl", "rev-vdW-DF2": -5.3, "r²SCAN+rVV10": -5.7, "optB88-vdW": -5.76, "BEEF-vdW": -4.62}], "agreement": {"margin": 0.1, "all methods": {"on_each_member's_sign": {"agree": 5, "disagree": 0}, "on_each_pair's_order": {"agree": 10, "disagree": 0}}, "r²SCAN+rVV10 against rev-vdW-DF2": {"on_each_member's_sign": {"agree": 5, "disagree": 0}, "on_each_pair's_order": {"agree": 10, "disagree": 0}, "mean_difference": -0.408, "mean_absolute_difference_as_percent_of_the_mean_size": 9.2, "mean_absolute_difference_in_changes_between_members_as_percent_of_their_mean_size": 4.0}, "optB88-vdW against rev-vdW-DF2": {"on_each_member's_sign": {"agree": 5, "disagree": 0}, "on_each_pair's_order": {"agree": 10, "disagree": 0}, "mean_difference": -0.154, "mean_absolute_difference_as_percent_of_the_mean_size": 3.9, "mean_absolute_difference_in_changes_between_members_as_percent_of_their_mean_size": 33.7}, "BEEF-vdW against rev-vdW-DF2": {"on_each_member's_sign": {"agree": 5, "disagree": 0}, "on_each_pair's_order": {"agree": 10, "disagree": 0}, "mean_difference": 0.556, "mean_absolute_difference_as_percent_of_the_mean_size": 12.5, "mean_absolute_difference_in_changes_between_members_as_percent_of_their_mean_size": 18.1}}}, {"quantity": "the change of work function, in eV", "methods_and_checks": ["Plane-wave PAW DFT in VASP 6.6.1, at 0 K with no vibrations. rev-vdW-DF2 relaxed the structures, and r²SCAN+rVV10, optB88-vdW and BEEF-vdW are single points on those. These calculations missed our marks against measured monolayers, as their changes of work function are off by 69 to 87%, mostly too negative, and their energies are unchecked. A second, harder search of 55 random layers found a packing over 0.1 eV lower for 3 of them, by up to 0.3 eV (16%). It moved their changes of work function, which depend strongly on the packing, by about 0.14 eV (12%) on average, and by up to 1.6 eV."], "members": [{"member": "R = butyl", "rev-vdW-DF2": -0.9, "r²SCAN+rVV10": -0.99, "optB88-vdW": -0.84, "BEEF-vdW": -0.79}, {"member": "R = phenyl", "rev-vdW-DF2": -0.85, "r²SCAN+rVV10": -0.93, "optB88-vdW": -0.8, "BEEF-vdW": -0.74}, {"member": "R = octyl", "rev-vdW-DF2": -0.9, "r²SCAN+rVV10": -0.99, "optB88-vdW": -0.85, "BEEF-vdW": -0.79}, {"member": "R = dodecyl", "rev-vdW-DF2": -0.94, "r²SCAN+rVV10": -1.05, "optB88-vdW": -0.89, "BEEF-vdW": -0.83}, {"member": "R = octadecyl", "rev-vdW-DF2": -0.94, "r²SCAN+rVV10": -1.05, "optB88-vdW": -0.89, "BEEF-vdW": -0.84}], "agreement": {"margin": 0.3, "all methods": {"on_each_member's_sign": {"agree": 5, "disagree": 0}, "on_each_pair's_order": {"agree": 0, "disagree": 0, "too_close_to_tell": 10}}, "r²SCAN+rVV10 against rev-vdW-DF2": {"on_each_member's_sign": {"agree": 5, "disagree": 0}, "on_each_pair's_order": {"agree": 0, "disagree": 0, "too_close_to_tell": 10}, "mean_difference": -0.096, "mean_absolute_difference_as_percent_of_the_mean_size": 10.6, "mean_absolute_difference_in_changes_between_members_as_percent_of_their_mean_size": null}, "optB88-vdW against rev-vdW-DF2": {"on_each_member's_sign": {"agree": 5, "disagree": 0}, "on_each_pair's_order": {"agree": 0, "disagree": 0, "too_close_to_tell": 10}, "mean_difference": 0.052, "mean_absolute_difference_as_percent_of_the_mean_size": 5.7, "mean_absolute_difference_in_changes_between_members_as_percent_of_their_mean_size": null}, "BEEF-vdW against rev-vdW-DF2": {"on_each_member's_sign": {"agree": 5, "disagree": 0}, "on_each_pair's_order": {"agree": 0, "disagree": 0, "too_close_to_tell": 10}, "mean_difference": 0.108, "mean_absolute_difference_as_percent_of_the_mean_size": 11.9, "mean_absolute_difference_in_changes_between_members_as_percent_of_their_mean_size": null}}}]}